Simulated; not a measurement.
{"material": "P2/c MgWO₄(110) on Pm-3m ScF₃(110)", "family": "junctions of semiconductors and insulators", "design": {"substrate": "ScF3", "film": "MgWO4", "fit": 1}, "method": "One abrupt interface between two stoichiometric slabs in vacuum, at 0 K, with the film strained to the substrate. Indices are on the axes of each space group's standard setting. Each crystal was relaxed beforehand in r²SCAN+rVV10 in VASP. The learned potential PET-MAD ranked its faces and endings, and with D3 chose the arrangement, and but for magnetic metals and some other magnets set the film's thinning and inner displacements and each slab's far face, which DFT holds as they are. r²SCAN+rVV10 in our DFT code (PAW, 480 eV, dipole correction) relaxed up to 6 Å on each side of the interface, and the same atoms of each slab alone, for up to three pairs of endings. The values are those of the pair with the highest work of separation less the cost of its two cuts, which is the potential's less what the bare slabs gain in DFT. Band edges are those of the unstrained bulk crystals in HSE06, plus any spin–orbit shift from r²SCAN in VASP, lined up by the atoms' potentials in each slab's middle, and followed to the interface along any field there.", "check_against_measurements": {"summary": "The valence offsets were compared with published measurements on 103 pairs, whatever face was measured, and the conduction offsets on 40, many of them derived from measured gaps. They were 0.91 and 0.93 eV off (root mean square). Half of the valence offsets were within 0.38 eV, but 19 missed by over 1 eV, and the worst by 3.9 eV. Sorted afterwards, those with a face that is said to be made neutral by a partly filled plane, or with a warning of a field, did no better than predicting no change, and those with a gap of over 6 eV were about 1.2 eV off. The work and the dipole are unchecked. About a fifth of the library was added after this comparison: most of its magnets, ordered alloys and semimetals, every crystal of over 24 atoms, and those with Pr, Nd or a noble gas.", "properties": {"valence offset": {"bar": "missed, with a mean error in a change of 0.92 eV, against a bar of 0.35 and 1.76 for predicting no change", "least_change_taken_as_resolved": "0.95 eV"}, "conduction offset": {"bar": "missed, with a mean error in a change of 0.70 eV, against a bar of 0.35 and 1.42 for predicting no change", "least_change_taken_as_resolved": "0.95 eV"}}}, "warnings": ["Nothing tests how far the two crystals would react in time, or whether this interface could be grown. Other faces, endings or oxygen contents can give very different values."], "caution": "Some of these results are doubtful; see the notes after them.", "substrate": {"formula": "ScF3", "space_group": "Pm-3m", "lattice_lengths_A": [4.032, 4.032, 4.032], "face": "(110)", "cells_in_the_ending": 1, "outer_planes_before_relaxing": "F, ScF at 1.4 Å, F₂ at 2.9 Å (the cut goes through a plane of F₂, and leaves it partly filled, with F)", "on_the_relaxed_bare_face": "each element's outermost atom lies at a depth of 0.0 Å for F and 1.8 Å for Sc", "hse06_gap_eV": 8.79, "r2scan_rvv10_gap_without_spin_orbit_coupling_eV": 6.98, "spin_orbit_coupling_included": false, "bare_ionisation_energy_eV": 12.95, "bare_electron_affinity_eV": 4.16}, "film": {"formula": "MgWO4", "space_group": "P2/c", "lattice_lengths_A": [4.658, 5.651, 4.908], "face": "(110)", "cells_in_the_ending": 1, "outer_planes_before_relaxing": "O, O at 1.1 Å, MgWO₂ at 1.8 Å, MgWO₂ at 2.8 Å (the cut goes through a plane of O₂, and leaves it partly filled, with O)", "on_the_relaxed_bare_face": "each element's outermost atom lies at a depth of 0.0 Å for O, 1.5 Å for W and 2.1 Å for Mg", "note": "The lattice lengths are the unstrained crystal's, and the bare levels the strained film's.", "hse06_gap_eV": 4.81, "r2scan_rvv10_gap_without_spin_orbit_coupling_eV": 3.78, "spin_orbit_coupling_included": true, "bare_ionisation_energy_eV": 9.66, "bare_electron_affinity_eV": 4.85}, "fit": "2 cells of MgWO₄(110) on 3 of ScF₃(110), with [1-10] along [1-11], in 69.0 Å² and 228 atoms; the film is strained by +0.6% and −4.7% in the plane and +2.9% along its normal", "values": {"valence_offset_eV": 2.62, "conduction_offset_eV": -1.36, "work_of_separation_J_per_m2": 1.23, "shortest_distance_across_A": 1.91, "interface_dipole_eV": -0.67, "alignment": "straddling (type I), with the lower conduction edge in MgWO₄ and the higher valence edge in MgWO₄"}, "standard_errors": {}, "definitions": {"valence_offset_eV": "The film's valence edge less the substrate's.", "conduction_offset_eV": "The film's conduction edge less the substrate's.", "work_of_separation_J_per_m2": "The energy to part the interface into two relaxed slabs, with the film still strained.", "shortest_distance_across_A": "The shortest distance between an atom of the substrate and one of the film.", "interface_dipole_eV": "How far joining raises the film's levels against the substrate's, from where a common vacuum level puts them."}, "search": ["the learned potential PET-MAD, with D3's dispersion, relaxed 64 placings of 2 pairs of endings, and has a work of separation of 1.20 J/m² for this one", "ScF₃ ends, before relaxing and in one cell of its face, in F, ScF at 1.4 Å, F₂ at 2.9 Å (the cut goes through a plane of F₂, and leaves it partly filled, with F)", "MgWO₄ ends, before relaxing and in one cell of its face, in O, O at 1.1 Å, MgWO₂ at 1.8 Å, MgWO₂ at 2.8 Å (the cut goes through a plane of O₂, and leaves it partly filled, with O)"], "other_endings": ["in the same DFT with MgWO₄ ending in MgWO₂, O₂ at 0.8 Å, O₂ at 2.0 Å, MgWO₂ at 2.7 Å, which ranks 0.10 J/m² behind: valence offset +2.74 eV, conduction offset −1.24 eV, dipole −1.83 eV and work of separation 0.97 J/m², with a bare ionisation energy of 8.38 eV for MgWO₄ and Mg–F nearest across (its joined cell's furthest atom, of F, moved 2.64 Å; less sure, for a rearranged joined cell and a rearranged bare slab)"], "bonding": "shortest distance across 1.91 Å (Mg–F, the film's atom first); contacts within 1.17 times their covalent radii and 0.7 Å of both atoms' shortest: Mg–F 4.4 per nm² at 1.91–2.07 Å, O–Sc 2.9 per nm² at 2.05–2.07 Å", "structure": {"cell_A": [[4.032, 5.701, 0.0], [-8.063, 5.701, 0.0], [0.0, 0.0, 57.6]], "symbols": "F Sc F F F Sc F F F Sc F F F Sc F F F Sc F F F Sc F F F Sc F F F Sc F F F Sc F F F Sc F F F Sc F F F Sc F F F Sc F F F Sc F F F Sc F F F Sc F F F Sc F F F Sc F F F Sc F F F Sc F F F Sc F F O O W Mg O O O O Mg W O O O O W Mg O O O O Mg W O O O O W Mg O O O O Mg W O O O O W Mg O O O O Mg W O O O O W Mg O O O O Mg W O O O O W Mg O O O O Mg W O O O O W Mg O O O O Mg W O O O O W Mg O O O O Mg W O O O O W Mg O O O O Mg W O O O O W Mg O O O O Mg W O O O O W Mg O O O O Mg W O O O O W Mg O O O O Mg W O O", "substrate_atoms": 84, "positions_from_the_learned_potential_A": [[-4.03, 6.42, 7.04], [-4.03, 5.71, 8.73], [-2.01, 5.47, 8.76], [-4.03, 9.79, 9.96], [-4.03, 7.08, 10.13], [-4.03, 8.56, 11.52], [-2.01, 8.55, 11.54], [-4.03, 7.13, 12.93], [-4.03, 9.98, 12.93], [-4.03, 5.7, 14.36], [-2.02, 5.7, 14.36], [-4.03, 9.98, 15.78], [-4.03, 7.13, 15.78], [-4.03, 8.55, 17.21], [-2.02, 8.55, 17.21], [-4.03, 7.13, 18.64], [-4.03, 9.98, 18.64], [-4.03, 5.7, 20.06], [-2.02, 5.7, 20.06], [-4.03, 9.98, 21.49], [-4.03, 7.13, 21.49], [-4.04, 8.63, 22.9], [-2.01, 8.58, 22.96], [-4.09, 7.39, 24.48], [-4.17, 10.13, 24.24], [-4.04, 5.75, 25.5], [-2.06, 5.9, 25.56], [-4.45, 5.8, 27.37], [-0.0, 0.72, 7.04], [0.01, 0.01, 8.73], [-6.04, 5.47, 8.76], [-0.0, 4.08, 9.96], [0.0, 1.38, 10.13], [0.0, 2.85, 11.52], [-6.04, 8.55, 11.54], [0.0, 1.43, 12.93], [0.0, 4.28, 12.93], [0.0, 0.0, 14.36], [-6.05, 5.7, 14.36], [0.0, 4.28, 15.78], [-0.0, 1.43, 15.78], [-0.0, 2.85, 17.21], [2.02, 2.85, 17.21], [-0.0, 1.43, 18.64], [-0.0, 4.28, 18.64], [0.0, 0.0, 20.06], [-6.05, 5.7, 20.06], [0.0, 4.28, 21.49], [-0.0, 1.43, 21.49], [0.01, 2.84, 22.9], [-6.04, 8.46, 22.85], [-0.05, 1.6, 24.51], [0.17, 4.35, 24.2], [-8.01, 5.74, 25.81], [-6.05, 5.62, 25.28], [-7.28, 6.63, 27.57], [-0.0, 6.42, 7.04], [0.01, 5.71, 8.73], [2.02, 5.47, 8.76], [-4.03, 4.08, 9.96], [0.0, 7.08, 10.13], [-4.03, 2.85, 11.52], [-2.01, 2.85, 11.54], [0.0, 7.13, 12.93], [-4.03, 4.28, 12.93], [-0.0, 5.7, 14.36], [2.02, 5.7, 14.36], [-4.03, 4.28, 15.78], [-0.0, 7.13, 15.78], [-4.03, 2.85, 17.21], [-2.02, 2.85, 17.21], [-0.0, 7.13, 18.64], [-4.03, 4.28, 18.64], [-0.0, 5.7, 20.06], [2.02, 5.7, 20.06], [-4.03, 4.28, 21.49], [-0.0, 7.13, 21.49], [0.01, 8.5, 22.9], [-2.01, 2.87, 22.89], [0.05, 7.06, 24.3], [-3.93, 4.12, 24.44], [-0.02, 5.61, 25.72], [2.04, 5.75, 25.86], [-0.79, 3.98, 26.73], [2.0, 3.52, 50.56], [0.97, 5.78, 49.25], [1.63, 4.11, 49.02], [-0.53, 1.28, 48.4], [0.07, 3.15, 48.62], [3.39, 5.06, 48.55], [-1.34, 5.74, 47.81], [-2.17, 2.02, 47.64], [-1.38, 3.85, 47.31], [0.37, 6.67, 47.37], [1.12, 5.09, 46.81], [0.57, 1.3, 46.69], [-0.13, 7.25, 45.75], [-0.7, 3.44, 45.49], [0.05, 1.8, 45.06], [2.01, 4.69, 45.02], [2.53, 6.65, 44.79], [1.8, 2.74, 44.7], [-2.95, 3.46, 43.93], [0.37, 5.27, 43.88], [0.88, 7.21, 43.68], [-1.18, 4.39, 43.57], [-0.43, 2.76, 43.12], [2.96, 4.64, 43.0], [-1.68, 4.92, 41.96], [1.72, 6.81, 41.83], [2.46, 5.18, 41.38], [0.41, 2.36, 41.27], [0.92, 4.3, 41.08], [0.2, 0.41, 41.03], [-0.53, 6.84, 40.23], [-1.25, 2.95, 40.18], [-0.73, 4.89, 39.99], [-2.79, 2.07, 39.88], [1.98, 6.14, 39.42], [1.35, 2.33, 39.3], [-3.29, 2.6, 38.26], [0.11, 4.49, 38.14], [0.85, 2.86, 37.69], [2.82, 5.74, 37.58], [-0.69, 1.98, 37.38], [2.62, 3.79, 37.33], [-2.14, 4.52, 36.53], [1.17, 6.33, 36.49], [-2.34, 2.57, 36.29], [-0.37, 5.45, 36.18], [0.37, 3.82, 35.73], [3.77, 5.71, 35.61], [-0.87, 5.99, 34.56], [-1.51, 2.17, 34.44], [3.27, 6.24, 33.99], [1.21, 3.42, 33.88], [1.72, 5.36, 33.68], [1.0, 1.47, 33.63], [0.29, 7.89, 32.86], [-0.42, 4.0, 32.75], [0.08, 5.94, 32.57], [-1.99, 3.14, 32.47], [-1.23, 1.5, 32.04], [2.21, 3.39, 31.85], [-2.54, 3.65, 30.88], [1.0, 5.59, 30.75], [1.74, 3.96, 30.24], [-0.48, 1.1, 30.23], [0.25, 2.96, 29.92], [3.43, 4.88, 29.77], [-1.32, 5.54, 29.15], [-1.96, 1.82, 28.93], [-1.02, 3.66, 28.58], [0.5, 6.6, 28.79], [1.07, 4.91, 28.38], [-0.03, 7.08, 27.18], [-2.03, 6.37, 50.56], [-3.06, 8.63, 49.25], [-2.4, 6.96, 49.02], [-4.56, 4.13, 48.4], [-3.97, 6.0, 48.62], [-0.64, 7.91, 48.55], [-5.37, 8.59, 47.81], [-6.2, 4.87, 47.64], [-5.41, 6.7, 47.31], [-3.66, 9.52, 47.37], [-2.91, 7.95, 46.81], [-3.46, 4.15, 46.69], [-4.16, 10.1, 45.75], [-4.73, 6.29, 45.49], [-3.98, 4.65, 45.06], [-2.02, 7.54, 45.02], [-1.51, 9.5, 44.79], [-2.23, 5.59, 44.7], [-6.98, 6.31, 43.93], [-3.66, 8.12, 43.88], [-3.15, 10.06, 43.68], [-5.21, 7.24, 43.57], [-4.46, 5.61, 43.12], [-1.07, 7.49, 43.0], [-5.71, 7.77, 41.96], [-2.31, 9.66, 41.83], [-1.57, 8.03, 41.38], [-3.63, 5.21, 41.27], [-3.11, 7.15, 41.08], [-3.83, 3.26, 41.03], [-4.56, 9.69, 40.23], [-5.28, 5.8, 40.18], [-4.76, 7.74, 39.99], [-6.82, 4.92, 39.88], [-2.05, 8.99, 39.42], [-2.68, 5.18, 39.3], [-7.32, 5.45, 38.26], [-3.92, 7.34, 38.14], [-3.18, 5.71, 37.69], [-1.21, 8.59, 37.58], [-4.73, 4.83, 37.38], [-1.42, 6.64, 37.33], [-6.17, 7.37, 36.53], [-2.86, 9.18, 36.49], [-6.38, 5.42, 36.29], [-4.4, 8.3, 36.18], [-3.66, 6.67, 35.73], [-0.26, 8.56, 35.61], [-4.9, 8.84, 34.56], [-5.54, 5.02, 34.44], [-0.76, 9.09, 33.99], [-2.82, 6.27, 33.88], [-2.31, 8.21, 33.68], [-3.03, 4.32, 33.63], [-3.75, 10.74, 32.85], [-4.48, 6.85, 32.77], [-3.92, 8.78, 32.55], [-6.03, 5.99, 32.47], [-5.3, 4.34, 32.08], [-1.85, 6.21, 31.87], [-6.55, 6.48, 30.84], [-3.1, 8.36, 30.72], [-2.4, 6.69, 30.24], [-4.54, 3.93, 30.31], [-3.95, 5.81, 30.0], [-0.58, 7.72, 29.89], [-5.32, 8.39, 29.09], [-6.06, 4.47, 29.06], [-5.64, 6.42, 28.81], [-3.55, 9.24, 28.67], [-2.83, 7.64, 28.36], [-3.93, 9.79, 27.04]], "relaxed_positions_A": [[-4.03, 6.42, 7.04], [-4.03, 5.71, 8.73], [-2.01, 5.47, 8.76], [-4.03, 9.79, 9.96], [-4.03, 7.08, 10.13], [-4.03, 8.56, 11.52], [-2.01, 8.55, 11.54], [-4.03, 7.13, 12.93], [-4.03, 9.98, 12.93], [-4.03, 5.7, 14.36], [-2.02, 5.7, 14.36], [-4.03, 9.98, 15.78], [-4.03, 7.13, 15.78], [-4.03, 8.55, 17.21], [-2.02, 8.55, 17.21], [-4.03, 7.13, 18.64], [-4.03, 9.98, 18.64], [-4.03, 5.7, 20.06], [-2.02, 5.7, 20.06], [-4.03, 9.98, 21.49], [-4.03, 7.13, 21.49], [-4.04, 8.63, 22.91], [-2.02, 8.57, 22.95], [-4.09, 7.4, 24.49], [-4.16, 10.14, 24.23], [-4.05, 5.75, 25.51], [-2.07, 5.9, 25.52], [-4.47, 5.8, 27.37], [-0.0, 0.72, 7.04], [0.01, 0.01, 8.73], [-6.04, 5.47, 8.76], [-0.0, 4.08, 9.96], [0.0, 1.38, 10.13], [0.0, 2.85, 11.52], [-6.04, 8.55, 11.54], [0.0, 1.43, 12.93], [0.0, 4.28, 12.93], [0.0, 0.0, 14.36], [-6.05, 5.7, 14.36], [0.0, 4.28, 15.78], [0.0, 1.43, 15.78], [0.0, 2.85, 17.21], [2.02, 2.85, 17.21], [0.0, 1.43, 18.64], [0.0, 4.28, 18.64], [0.0, 0.0, 20.06], [-6.05, 5.7, 20.06], [0.0, 4.28, 21.49], [0.0, 1.43, 21.49], [0.01, 2.84, 22.91], [-6.04, 8.46, 22.84], [-0.04, 1.6, 24.51], [0.17, 4.35, 24.19], [-8.01, 5.74, 25.81], [-6.05, 5.64, 25.26], [-7.27, 6.64, 27.55], [-0.0, 6.42, 7.04], [0.01, 5.71, 8.73], [2.02, 5.47, 8.76], [-4.03, 4.08, 9.96], [0.0, 7.08, 10.13], [-4.03, 2.85, 11.52], [-2.01, 2.85, 11.54], [0.0, 7.13, 12.93], [-4.03, 4.28, 12.93], [0.0, 5.7, 14.36], [2.02, 5.7, 14.36], [-4.03, 4.28, 15.78], [0.0, 7.13, 15.78], [-4.03, 2.85, 17.21], [-2.02, 2.85, 17.21], [0.0, 7.13, 18.64], [-4.03, 4.28, 18.64], [0.0, 5.7, 20.06], [2.02, 5.7, 20.06], [-4.03, 4.28, 21.49], [0.0, 7.13, 21.49], [0.01, 8.5, 22.91], [-2.01, 2.86, 22.88], [0.04, 7.05, 24.29], [-3.93, 4.13, 24.43], [-0.02, 5.6, 25.72], [2.04, 5.76, 25.84], [-0.82, 3.99, 26.71], [2.0, 3.52, 50.56], [0.97, 5.78, 49.25], [1.62, 4.11, 49.01], [-0.54, 1.28, 48.39], [0.06, 3.15, 48.61], [3.39, 5.06, 48.54], [-1.34, 5.74, 47.8], [-2.17, 2.02, 47.63], [-1.38, 3.85, 47.3], [0.37, 6.67, 47.36], [1.12, 5.1, 46.8], [0.57, 1.3, 46.68], [-0.14, 7.25, 45.75], [-0.7, 3.44, 45.49], [0.05, 1.8, 45.05], [2.0, 4.69, 45.01], [2.52, 6.65, 44.78], [1.8, 2.74, 44.69], [-2.95, 3.46, 43.93], [0.36, 5.27, 43.88], [0.88, 7.21, 43.68], [-1.18, 4.39, 43.57], [-0.44, 2.76, 43.12], [2.96, 4.64, 43.0], [-1.68, 4.92, 41.95], [1.72, 6.81, 41.83], [2.46, 5.18, 41.38], [0.4, 2.36, 41.27], [0.92, 4.3, 41.07], [0.19, 0.41, 41.02], [-0.53, 6.84, 40.23], [-1.25, 2.95, 40.18], [-0.74, 4.89, 39.98], [-2.79, 2.07, 39.87], [1.98, 6.14, 39.42], [1.35, 2.33, 39.3], [-3.29, 2.6, 38.25], [0.1, 4.49, 38.13], [0.85, 2.86, 37.68], [2.82, 5.74, 37.57], [-0.7, 1.98, 37.37], [2.61, 3.79, 37.33], [-2.14, 4.52, 36.53], [1.17, 6.33, 36.48], [-2.35, 2.57, 36.28], [-0.38, 5.45, 36.17], [0.37, 3.82, 35.72], [3.77, 5.71, 35.6], [-0.88, 5.99, 34.56], [-1.51, 2.17, 34.43], [3.26, 6.24, 33.98], [1.21, 3.42, 33.87], [1.72, 5.36, 33.68], [1.0, 1.47, 33.63], [0.28, 7.89, 32.85], [-0.43, 3.99, 32.75], [0.07, 5.94, 32.56], [-1.99, 3.14, 32.48], [-1.24, 1.49, 32.05], [2.22, 3.39, 31.83], [-2.54, 3.65, 30.88], [0.99, 5.59, 30.72], [1.74, 3.96, 30.22], [-0.48, 1.1, 30.25], [0.25, 2.95, 29.91], [3.43, 4.88, 29.76], [-1.32, 5.54, 29.14], [-1.97, 1.81, 28.92], [-1.02, 3.65, 28.58], [0.49, 6.59, 28.78], [1.06, 4.9, 28.35], [-0.03, 7.09, 27.17], [-2.03, 6.37, 50.56], [-3.06, 8.63, 49.25], [-2.41, 6.96, 49.01], [-4.57, 4.14, 48.39], [-3.97, 6.01, 48.61], [-0.64, 7.91, 48.54], [-5.37, 8.59, 47.8], [-6.2, 4.87, 47.63], [-5.41, 6.7, 47.3], [-3.66, 9.52, 47.36], [-2.92, 7.95, 46.8], [-3.46, 4.15, 46.68], [-4.17, 10.11, 45.75], [-4.73, 6.29, 45.49], [-3.98, 4.65, 45.05], [-2.03, 7.55, 45.01], [-1.51, 9.5, 44.78], [-2.23, 5.59, 44.69], [-6.98, 6.31, 43.93], [-3.67, 8.12, 43.88], [-3.15, 10.06, 43.68], [-5.21, 7.24, 43.57], [-4.47, 5.61, 43.12], [-1.07, 7.5, 43.0], [-5.71, 7.77, 41.95], [-2.32, 9.66, 41.83], [-1.57, 8.03, 41.38], [-3.63, 5.21, 41.27], [-3.12, 7.15, 41.07], [-3.84, 3.26, 41.02], [-4.56, 9.69, 40.23], [-5.28, 5.8, 40.18], [-4.77, 7.74, 39.98], [-6.83, 4.92, 39.87], [-2.05, 8.99, 39.42], [-2.68, 5.18, 39.3], [-7.33, 5.45, 38.25], [-3.93, 7.34, 38.13], [-3.19, 5.71, 37.68], [-1.21, 8.59, 37.57], [-4.73, 4.83, 37.37], [-1.42, 6.64, 37.33], [-6.18, 7.37, 36.53], [-2.86, 9.18, 36.48], [-6.38, 5.42, 36.28], [-4.41, 8.3, 36.17], [-3.66, 6.67, 35.72], [-0.27, 8.56, 35.6], [-4.91, 8.84, 34.56], [-5.54, 5.02, 34.43], [-0.77, 9.09, 33.98], [-2.83, 6.27, 33.87], [-2.31, 8.21, 33.68], [-3.03, 4.32, 33.63], [-3.76, 10.74, 32.84], [-4.48, 6.84, 32.76], [-3.92, 8.78, 32.55], [-6.04, 5.99, 32.47], [-5.3, 4.33, 32.07], [-1.85, 6.21, 31.85], [-6.56, 6.48, 30.84], [-3.11, 8.36, 30.7], [-2.4, 6.7, 30.23], [-4.54, 3.93, 30.31], [-3.95, 5.82, 29.98], [-0.59, 7.72, 29.88], [-5.33, 8.39, 29.07], [-6.07, 4.46, 29.05], [-5.65, 6.42, 28.82], [-3.55, 9.24, 28.66], [-2.83, 7.63, 28.34], [-3.94, 9.79, 27.03]], "largest_force_eV_per_A": 0.011}, "notes_on_the_results": {"warnings": ["ScF₃'s bare levels, and so the dipole, are those of its partly filled plane, and may be far from a real surface's. So may the line-up, where the crystals hardly bond.", "MgWO₄'s bare levels, and so the dipole, are those of its partly filled plane, and may be far from a real surface's. So may the line-up, where the crystals hardly bond.", "The joined cell has rearranged, moving an atom of F in ScF₃ by 3.3 Å, and another search could end elsewhere.", "Alone, the slab of ScF₃ has rearranged, moving an atom of F by 1.5 Å. Its bare levels are that slab's, and the work is measured against it."]}, "run_times": ["structure search with the learned potential PET-MAD and D3 (228 atoms): 828 s on 16 vCPUs (AMD EPYC).", "r²SCAN+rVV10 potentials and edges of a bulk crystal in our DFT code, 2 runs (4 to 12 atoms): 5 to 6 s each on 16 vCPUs (AMD EPYC).", "HSE06 band edges of a bulk crystal in our DFT code, 2 runs (4 to 12 atoms): 5 to 13 s each on 16 vCPUs (AMD EPYC).", "r²SCAN+rVV10 relaxation of a slab in our DFT code, 5 runs (84 to 228 atoms): 74 to 588 s each on 16 vCPUs (Intel Xeon).", "r²SCAN+rVV10 single point of a slab in our DFT code, 5 runs (84 to 228 atoms): 44 to 365 s each on 16 vCPUs (Intel Xeon)."]}